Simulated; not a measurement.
{"material": "amorphous Si₇₉Al₁₂Ti₉ oxynitride with 37% N", "family": "silicate, aluminate and oxynitride glasses", "design": {"Al": 12, "Mg": 0, "Sr": 0, "La": 0, "Y": 0, "Sc": 0, "Ta": 0, "Ti": 9, "nitrogen": 37}, "nominal_atomic_percent": {"Si": 29.96, "Al": 4.55, "Ti": 3.41, "O": 39.11, "N": 22.97}, "method": "One small cell of this glass, which a learned potential quenched from the melt. r²SCAN in the DFT code relaxed the atoms without spin, in a cell whose volume the potential had set, and HSE06 was run on the result. A gap lies between a cell's highest filled and lowest empty levels at Γ, so tail and defect states count. The formation energy is from the elements' crystals and O₂ and N₂ molecules, with no correction. The quench is many orders of magnitude faster than any real melt's, and the glass has no hydrogen or pores, so a deposited film may be denser or lighter. This composition may crystallise, unmix or lose nitrogen when it is really melted.", "check_against_measurements": "None of these values has been checked against measurements.", "atoms_in_the_cell": {"Al": 3, "N": 19, "O": 32, "Si": 25, "Ti": 3}, "shows_crystalline_order": false, "formation_energy_ev_per_atom": -2.142, "r2scan_gap_ev": 1.642, "hse06_gap_ev": 2.734, "relaxation": {"converged": true, "steps": 13, "energy_change_ev": -0.203, "largest_force_left_ev_per_angstrom": 0.054}, "structure_from_the_learned_potential": {"cubic_cell_side_angstrom": 10.166, "positions_angstrom": {"Al": [[4.188, 7.455, 9.528], [4.189, 9.1, 5.063], [2.094, 7.893, 7.236]], "N": [[7.824, 3.26, 3.346], [2.638, 2.723, 4.63], [9.629, 4.305, 8.692], [6.268, 5.676, 2.665], [2.454, 8.285, 5.454], [9.509, 3.644, 1.115], [1.476, 0.034, 3.375], [3.632, 5.216, 5.585], [8.571, 6.367, 7.035], [5.943, 1.125, 8.142], [7.591, 9.253, 7.018], [7.835, 1.317, 5.248], [4.803, 5.835, 0.155], [9.93, 9.576, 5.874], [5.594, 3.346, 4.542], [5.467, 8.742, 9.11], [4.75, 7.538, 4.26], [4.319, 2.771, 9.843], [0.037, 7.607, 4.322]], "O": [[3.216, 0.844, 8.403], [7.764, 3.793, 6.252], [1.344, 9.128, 8.687], [2.617, 7.684, 0.171], [6.499, 7.888, 1.108], [1.021, 6.54, 7.303], [7.553, 5.43, 0.224], [7.597, 0.079, 9.949], [7.478, 2.811, 9.68], [2.422, 4.443, 0.906], [5.395, 0.435, 1.053], [3.614, 7.174, 7.831], [8.724, 1.554, 7.825], [9.494, 1.093, 1.949], [2.381, 6.417, 3.434], [5.574, 3.156, 1.796], [0.271, 2.718, 3.591], [4.85, 9.372, 6.582], [7.471, 7.919, 4.224], [0.411, 2.999, 6.331], [0.853, 1.833, 8.63], [3.378, 1.766, 2.146], [0.18, 6.686, 9.632], [4.016, 0.415, 4.264], [4.238, 3.002, 6.966], [6.022, 5.267, 7.654], [0.705, 4.956, 4.671], [3.057, 4.715, 8.634], [0.307, 8.82, 1.114], [1.646, 0.642, 0.57], [0.281, 5.949, 2.145], [6.647, 5.848, 5.245]], "Si": [[0.65, 0.132, 1.815], [9.891, 5.973, 8.043], [1.786, 0.625, 9.121], [3.764, 4.442, 10.095], [8.517, 0.33, 6.309], [1.091, 8.059, 10.08], [3.353, 6.694, 4.68], [4.68, 1.928, 1.18], [7.275, 2.806, 4.981], [6.269, 6.825, 4.003], [0.943, 9.026, 4.683], [6.278, 6.201, 1.0], [6.262, 9.356, 0.305], [4.44, 1.968, 8.294], [0.764, 6.244, 3.669], [9.22, 2.65, 2.518], [1.03, 3.37, 4.844], [7.282, 5.317, 6.613], [7.409, 1.377, 8.947], [8.407, 4.078, 10.052], [4.06, 3.489, 5.331], [6.271, 3.949, 3.024], [5.993, 9.552, 7.653], [9.989, 2.771, 7.808], [2.835, 1.25, 3.605]], "Ti": [[4.194, 5.402, 7.406], [8.666, 7.929, 5.653], [0.685, 4.949, 0.733]]}}, "structure_relaxed_by_dft": {"cubic_cell_side_angstrom": 10.166, "positions_angstrom": {"Al": [[4.192, 7.463, 9.521], [4.191, 9.118, 5.079], [2.099, 7.904, 7.22]], "N": [[7.79, 3.244, 3.331], [2.622, 2.706, 4.641], [9.65, 4.321, 8.76], [6.253, 5.693, 2.681], [2.447, 8.285, 5.434], [9.528, 3.615, 1.148], [1.482, 0.013, 3.355], [3.625, 5.224, 5.607], [8.602, 6.351, 7.096], [5.969, 1.119, 8.145], [7.532, 9.174, 6.924], [7.734, 1.294, 5.238], [4.82, 5.84, 0.134], [9.861, 9.5, 5.77], [5.589, 3.411, 4.568], [5.478, 8.741, 9.113], [4.765, 7.535, 4.313], [4.333, 2.764, 9.851], [0.022, 7.544, 4.289]], "O": [[3.249, 0.813, 8.422], [7.756, 3.82, 6.205], [1.352, 9.142, 8.686], [2.62, 7.681, 0.173], [6.494, 7.907, 1.133], [1.048, 6.54, 7.339], [7.553, 5.418, 0.266], [7.615, 0.082, 9.938], [7.425, 2.831, 9.761], [2.429, 4.417, 0.904], [5.418, 0.442, 1.051], [3.621, 7.178, 7.818], [8.731, 1.656, 7.929], [9.484, 1.08, 1.949], [2.396, 6.415, 3.43], [5.534, 3.172, 1.824], [0.205, 2.636, 3.68], [4.777, 9.4, 6.625], [7.437, 8.081, 4.045], [0.399, 3.034, 6.374], [0.936, 1.88, 8.618], [3.383, 1.749, 2.154], [0.192, 6.696, 9.66], [4.034, 0.439, 4.283], [4.244, 2.978, 6.964], [5.999, 5.289, 7.553], [0.701, 4.922, 4.657], [3.063, 4.695, 8.637], [0.299, 8.817, 1.113], [1.638, 0.64, 0.562], [0.318, 5.884, 2.128], [6.943, 6.107, 5.246]], "Si": [[0.645, 0.128, 1.809], [9.908, 5.996, 8.084], [1.807, 0.632, 9.124], [3.781, 4.433, 10.09], [8.445, 0.203, 6.153], [1.101, 8.072, 10.085], [3.35, 6.711, 4.685], [4.688, 1.921, 1.193], [7.25, 2.802, 4.977], [6.299, 6.911, 3.959], [0.909, 8.969, 4.642], [6.272, 6.219, 1.014], [6.278, 9.369, 0.292], [4.464, 1.958, 8.296], [0.789, 6.198, 3.654], [9.202, 2.625, 2.556], [1.011, 3.348, 4.873], [7.329, 5.33, 6.613], [7.427, 1.41, 8.966], [8.406, 4.068, 10.1], [4.042, 3.492, 5.347], [6.249, 3.964, 3.039], [5.975, 9.537, 7.639], [9.991, 2.773, 7.855], [2.836, 1.225, 3.605]], "Ti": [[4.181, 5.423, 7.408], [8.553, 7.807, 5.548], [0.708, 4.915, 0.704]]}}, "run_times": ["a learned potential's quench at 7 K/ps in LAMMPS, 4 melts to a run, 4 runs (401 to 403 atoms): 3,933 to 5,046 s each on 4 vCPUs (AMD EPYC).", "a learned potential's quench of 6 small cells in LAMMPS (79 atoms): 299 s on 4 vCPUs (AMD EPYC).", "r²SCAN relaxation, 6 runs (79 to 82 atoms): 17 to 127 s each on 16 vCPUs (AMD EPYC, Intel Xeon).", "r²SCAN single point, 6 runs (79 to 82 atoms): 6 to 14 s each on 16 vCPUs (AMD EPYC, Intel Xeon).", "HSE06 single point, 6 runs (79 to 82 atoms): 14 to 36 s each on 16 vCPUs (AMD EPYC, Intel Xeon)."]}